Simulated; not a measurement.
{"material": "amorphous Si₉₀Sc₁₀ oxynitride with 37% N", "family": "silicate, aluminate and oxynitride glasses", "design": {"Al": 0, "Mg": 0, "Sr": 0, "La": 0, "Y": 0, "Sc": 10, "Ta": 0, "Ti": 0, "nitrogen": 37}, "nominal_atomic_percent": {"Si": 34.02, "Sc": 3.78, "O": 39.19, "N": 23.01}, "method": "One small cell of this glass, which a learned potential quenched from the melt. r²SCAN in the DFT code relaxed the atoms without spin, in a cell whose volume the potential had set, and HSE06 was run on the result. A gap lies between a cell's highest filled and lowest empty levels at Γ, so tail and defect states count. The formation energy is from the elements' crystals and O₂ and N₂ molecules, with no correction. The quench is many orders of magnitude faster than any real melt's, and the glass has no hydrogen or pores, so a deposited film may be denser or lighter. This composition may crystallise, unmix or lose nitrogen when it is really melted.", "check_against_measurements": "None of these values has been checked against measurements.", "atoms_in_the_cell": {"N": 19, "O": 32, "Sc": 3, "Si": 28}, "shows_crystalline_order": false, "formation_energy_ev_per_atom": -2.179, "r2scan_gap_ev": 2.717, "hse06_gap_ev": 3.61, "relaxation": {"converged": true, "steps": 5, "energy_change_ev": -0.162, "largest_force_left_ev_per_angstrom": 0.051}, "structure_from_the_learned_potential": {"cubic_cell_side_angstrom": 10.171, "positions_angstrom": {"N": [[0.666, 7.975, 0.946], [9.045, 7.129, 7.306], [4.401, 5.947, 5.056], [4.269, 7.477, 7.67], [3.222, 8.529, 4.273], [6.129, 4.492, 3.333], [1.753, 7.776, 6.905], [3.744, 4.211, 0.514], [8.908, 2.033, 10.007], [9.553, 9.544, 6.98], [6.435, 3.246, 0.828], [5.718, 7.922, 3.238], [1.302, 5.266, 1.509], [4.809, 4.707, 7.744], [9.588, 6.247, 9.848], [4.355, 2.289, 9.158], [3.161, 4.147, 3.342], [8.561, 4.593, 2.332], [6.822, 2.743, 8.243]], "O": [[4.787, 3.002, 5.027], [4.38, 1.507, 1.62], [0.517, 2.795, 1.628], [0.771, 0.455, 0.654], [2.226, 6.517, 9.347], [7.522, 5.299, 8.46], [0.562, 1.999, 7.193], [1.888, 3.753, 5.819], [6.382, 0.877, 9.675], [1.704, 0.025, 5.807], [2.201, 3.868, 8.347], [2.511, 9.071, 9.319], [8.966, 0.966, 2.429], [3.658, 6.449, 2.361], [5.59, 8.519, 0.608], [9.62, 1.18, 4.982], [2.117, 1.79, 3.905], [7.018, 4.459, 6.061], [10.026, 4.592, 7.551], [0.459, 8.049, 4.9], [8.038, 7.899, 1.612], [5.663, 8.714, 5.781], [6.884, 8.642, 7.933], [4.762, 10.044, 8.174], [7.311, 2.04, 4.387], [8.814, 8.878, 9.523], [5.275, 0.473, 4.122], [7.657, 9.648, 4.205], [5.803, 1.224, 6.548], [6.384, 6.027, 1.177], [2.949, 9.526, 1.535], [0.426, 4.014, 3.812]], "Sc": [[3.305, 0.43, 3.209], [7.904, 4.127, 4.341], [4.556, 10.069, 0.159]], "Si": [[0.27, 0.673, 6.301], [4.765, 2.794, 0.683], [1.013, 6.4, 0.298], [9.799, 1.547, 1.083], [2.657, 7.74, 8.333], [9.081, 5.724, 8.296], [3.707, 3.87, 8.924], [9.18, 7.787, 0.478], [1.898, 3.35, 4.219], [6.583, 4.262, 7.614], [8.459, 0.856, 3.935], [0.073, 7.969, 6.496], [4.675, 4.408, 4.146], [0.038, 4.238, 2.196], [6.91, 4.606, 1.812], [4.438, 6.032, 6.748], [6.4, 7.596, 1.637], [8.472, 8.668, 7.976], [1.984, 8.624, 5.352], [4.165, 7.225, 3.728], [2.976, 5.01, 1.877], [5.79, 1.766, 5.058], [7.345, 2.296, 9.829], [6.113, 9.161, 4.314], [5.613, 1.467, 8.207], [5.396, 8.766, 7.37], [1.083, 3.542, 7.227], [1.648, 9.3, 0.6]]}}, "structure_relaxed_by_dft": {"cubic_cell_side_angstrom": 10.171, "positions_angstrom": {"N": [[0.67, 7.955, 0.95], [9.048, 7.117, 7.341], [4.411, 5.948, 5.055], [4.265, 7.484, 7.642], [3.207, 8.54, 4.261], [6.142, 4.512, 3.306], [1.744, 7.773, 6.916], [3.755, 4.206, 0.529], [8.918, 2.021, 9.983], [9.559, 9.527, 7.004], [6.435, 3.241, 0.803], [5.728, 7.915, 3.242], [1.317, 5.255, 1.511], [4.789, 4.716, 7.747], [9.575, 6.221, 9.872], [4.335, 2.318, 9.142], [3.173, 4.154, 3.36], [8.561, 4.557, 2.3], [6.818, 2.759, 8.221]], "O": [[4.809, 2.998, 5.014], [4.393, 1.499, 1.588], [0.534, 2.786, 1.616], [0.765, 0.434, 0.668], [2.207, 6.513, 9.336], [7.511, 5.283, 8.49], [0.548, 1.991, 7.229], [1.859, 3.743, 5.827], [6.359, 0.886, 9.636], [1.687, 0.014, 5.827], [2.175, 3.881, 8.368], [2.529, 9.059, 9.348], [8.978, 0.981, 2.438], [3.682, 6.45, 2.363], [5.588, 8.512, 0.629], [9.626, 1.178, 5.008], [2.127, 1.801, 3.894], [6.996, 4.534, 6.065], [10.008, 4.575, 7.554], [0.446, 8.048, 4.917], [8.042, 7.888, 1.642], [5.673, 8.711, 5.774], [6.874, 8.645, 7.942], [4.728, 10.052, 8.137], [7.326, 2.065, 4.382], [8.801, 8.865, 9.548], [5.294, 0.476, 4.115], [7.673, 9.657, 4.217], [5.822, 1.221, 6.542], [6.387, 6.02, 1.159], [2.957, 9.535, 1.545], [0.432, 4.022, 3.798]], "Sc": [[3.334, 0.493, 3.167], [7.88, 4.2, 4.322], [4.535, 10.028, 0.144]], "Si": [[0.264, 0.667, 6.335], [4.779, 2.789, 0.653], [1.004, 6.38, 0.298], [9.808, 1.549, 1.07], [2.657, 7.744, 8.336], [9.067, 5.7, 8.314], [3.683, 3.891, 8.937], [9.178, 7.768, 0.492], [1.89, 3.36, 4.226], [6.572, 4.281, 7.609], [8.477, 0.872, 3.939], [0.061, 7.963, 6.515], [4.697, 4.4, 4.143], [0.042, 4.22, 2.183], [6.929, 4.589, 1.771], [4.446, 6.03, 6.736], [6.416, 7.57, 1.636], [8.47, 8.659, 7.992], [1.972, 8.624, 5.354], [4.159, 7.245, 3.724], [2.987, 5.006, 1.88], [5.822, 1.762, 5.055], [7.355, 2.297, 9.808], [6.134, 9.165, 4.306], [5.604, 1.49, 8.204], [5.39, 8.777, 7.365], [1.068, 3.531, 7.243], [1.644, 9.286, 0.628]]}}, "run_times": ["a learned potential's quench at 7 K/ps in LAMMPS, 4 melts to a run, 4 runs (397 to 402 atoms): 5,437 to 5,554 s each on 4 vCPUs (AMD EPYC).", "a learned potential's quench of 6 small cells in LAMMPS (82 atoms): 342 s on 4 vCPUs (AMD EPYC).", "r²SCAN relaxation, 6 runs (82 atoms): 17 to 89 s each on 16 vCPUs (AMD EPYC).", "r²SCAN single point, 6 runs (82 atoms): 6 to 17 s each on 16 vCPUs (AMD EPYC, Intel Xeon).", "HSE06 single point, 6 runs (82 atoms): 16 to 29 s each on 16 vCPUs (AMD EPYC, Intel Xeon)."]}